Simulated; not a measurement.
{"formula": "CeP6N12H4", "space_group": "Fmm2", "property": "band gap", "method": {"name": "HSE06, without phonons or spin–orbit coupling", "program": "dft", "known_error": "We have no test on such magnets, and in our tests on 44 magnetic insulators of 3d metals HSE06 missed the measured gap by 0.7 eV on average."}, "notes": ["The least direct gap is taken within one spin.", "Coordinates of k are in the reciprocal axes of the conventional cell.", "The remaining notes are on the crystal's structure and ground state.", "r²SCAN leaves the 4f electron of trivalent Ce at the Fermi level, which can make an insulator a metal. A partly filled 4f shell has several states in r²SCAN, and a calculation can end in one that is up to 0.1 eV per atom above the lowest.", "Without a U, r²SCAN can turn an insulating salt or complex with moments into a metal.", "r²SCAN can give a metal moments that are too large, or that the real one lacks, and can choose the wrong order."], "caution": "The crystal's structure or ground state is in some doubt; see the notes after the results.", "structure": {"cell": {"a": 8.712, "b": 23.2, "c": 4.911}, "sites": [["Ce", "4a", 0, 0, 0.0291], ["P", "8c", 0, 0.2148, 0.4306], ["P", "16e", 0.1627, 0.0992, 0.4773], ["N", "8c", 0, 0.0723, 0.567], ["N", "8c", 0, 0.2282, 0.1096], ["N", "16e", 0.1471, 0.1719, 0.5078], ["N", "16e", 0.1967, 0.0805, 0.1668], ["H", "16e", 0.2482, 0.1915, -0.0034]], "relaxed_in": "r²SCAN", "starting_structure": "a guess, made by putting other elements into another crystal's structure, and relaxing or resizing it with learned potentials"}, "values": {"band_gap_eV": 0.17, "gap_type": "indirect", "valence_top_at": "zone-boundary point k = (1, 0, 0)", "conduction_bottom_at": "Γ", "least_direct_gap_eV": 0.56, "least_direct_gap_at": "zone-boundary point k = (1, 1, 0)"}, "ground_state": {"method": "r²SCAN", "program": "dft", "energy_above_hull_meV_per_atom": 47, "band_gap_eV": 0.0, "magnetic_order": "ferromagnetic", "kind_of_order_is_decided_in_this_method": false}, "notes_on_the_results": {"notes": ["Both edges belong to the majority spin.", "The remaining notes are on the crystal's structure and ground state.", "The magnetic order is undecided, since an order that lay near or below parallel spins in rougher runs has no final run on this structure.", "A distortion to a lower symmetry shifts atoms by up to 0.01 Å, which is averaged out in the structure that is given."]}, "run_times": {"this_property": ["HSE06 single point with band energies, 3 runs (23 atoms, 72 k-points, spin-polarised): from 32 min to 40 min (both of those: bands at 9 k-points) on 16 vCPUs, summing to 1.9 h.", "PBEsol+U single point, 2 runs (23 atoms, 12 k-points, spin-polarised): 46 s to 4.5 min each on 4 vCPUs (Intel Xeon).", "PBEsol+U search for the lowest filling of the orbitals (23 atoms, 12 k-points, spin-polarised, light settings): 2.7 min on 4 vCPUs (Intel Xeon).", "Together these used 30 vCPU-hours."]}}